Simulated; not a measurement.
{"formula": "YP7", "space_group": "P2_1/c", "property": "elastic stiffness", "method": {"name": "r²SCAN, from the stresses under strains of about 1% with the atoms relaxed, at 0 K", "program": "dft", "known_error": "In our tests of r²SCAN on semiconductors and insulators without moments, the bulk modulus was typically 6% from the measured one (167 crystals), and the shear modulus 4%, mostly too high (57)."}, "notes": ["The constants are the independent ones, in Voigt's notation, with x along a and y in the plane of a and b.", "The first three moduli are a polycrystal's, as Hill's means of Reuss's and Voigt's bounds, and they give the sound speeds and the Debye temperature. The hydrostatic bulk modulus is a single crystal's, in the limit of zero pressure. The minimum conductivity is Cahill's estimate of what vibrations alone would carry in the same solid fully disordered, at high temperature, and isn't the crystal's.", "An elastically stable crystal can still have unstable vibrations."], "structure": {"cell": {"a": 6.787, "b": 11.562, "c": 10.046, "beta": 128.75}, "sites": [["Y", "4e", 0.1107, 0.152, 0.2166], ["P", "4e", 0.1653, 0.0131, 0.5052], ["P", "4e", 0.2545, 0.5969, 0.6713], ["P", "4e", 0.2834, 0.72, 0.2503], ["P", "4e", 0.3064, 0.1905, 0.0282], ["P", "4e", 0.3068, 0.0321, 0.9092], ["P", "4e", 0.3066, 0.6619, 0.0494], ["P", "4e", 0.361, 0.1155, 0.738]], "relaxed_in": "r²SCAN", "starting_structure": "a guess, made by putting other elements into another crystal's structure, and relaxing or resizing it with learned potentials"}, "values": {"bulk_modulus_GPa": 63.2, "shear_modulus_GPa": 43.1, "young_modulus_GPa": 105, "poisson_ratio": 0.22, "elastically_stable": true, "elastic_constants_GPa": {"C11": 125, "C12": 30.9, "C13": 44.8, "C22": 109, "C23": 36.0, "C33": 114, "C44": 42.9, "C55": 55.0, "C66": 44.3, "C15": 8.2, "C25": -10.0, "C35": 3.6, "C46": -7.1}, "density_g_per_cm3": 3.3, "hydrostatic_bulk_modulus_GPa": 63.0, "bulk_modulus_bounds_GPa": [63.0, 63.4], "shear_modulus_bounds_GPa": [42.2, 44.1], "universal_anisotropy_index": 0.24, "bulk_over_shear_modulus": 1.46, "young_moduli_along_x_y_z_GPa": [103, 91.9, 91.1], "linear_compressibilities_along_x_y_z_per_TPa": [4.66, 6.24, 4.98], "longitudinal_sound_speed_km_per_s": 6.05, "transverse_sound_speed_km_per_s": 3.61, "mean_sound_speed_km_per_s": 4.0, "debye_temperature_K": 445, "minimum_lattice_thermal_conductivity_W_per_m_K": 1.0}, "ground_state": {"method": "r²SCAN", "program": "dft", "energy_above_hull_meV_per_atom": 49, "magnetic_order": "none"}, "notes_on_the_results": {"notes": ["The remaining notes are on the crystal's structure and ground state.", "At its size, the gap in r²SCAN is typically 20 to 40% too narrow, by our tests, and can be under half the real one."]}, "run_times": {"this_property": ["r²SCAN relaxation in a fixed cell for the elastic constants, 9 runs (32 atoms, 90 k-points): from 29 s (3 steps) to 83 s (6 steps) on 16 vCPUs, summing to 9.0 min.", "r²SCAN single point for the elastic constants (32 atoms, 90 k-points): 16 s on 16 vCPUs (AMD EPYC).", "Together these used 2.5 vCPU-hours."]}}